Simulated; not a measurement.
{"material": "amorphous Si₇₀Y₂₄Ta₆ oxide", "family": "silicate, aluminate and oxynitride glasses", "design": {"Al": 0, "Mg": 0, "Sr": 0, "La": 0, "Y": 24, "Sc": 0, "Ta": 6, "Ti": 0, "nitrogen": 0}, "nominal_atomic_percent": {"Si": 24.05, "Y": 8.25, "Ta": 2.06, "O": 65.64}, "method": "One small cell of this glass, which a learned potential quenched from the melt. r²SCAN in the DFT code relaxed the atoms without spin, in a cell whose volume the potential had set, and HSE06 was run on the result. A gap lies between a cell's highest filled and lowest empty levels at Γ, so tail and defect states count. The formation energy is from the elements' crystals and O₂ and N₂ molecules, with no correction. The quench is many orders of magnitude faster than any real melt's, and the glass has no hydrogen or pores, so a deposited film may be denser or lighter. This composition may crystallise or unmix when it is really melted.", "check_against_measurements": "None of these values has been checked against measurements.", "atoms_in_the_cell": {"O": 52, "Si": 19, "Ta": 2, "Y": 6}, "shows_crystalline_order": false, "formation_energy_ev_per_atom": -3.092, "r2scan_gap_ev": 4.687, "hse06_gap_ev": 5.855, "relaxation": {"converged": true, "steps": 12, "energy_change_ev": -0.158, "largest_force_left_ev_per_angstrom": 0.015}, "structure_from_the_learned_potential": {"cubic_cell_side_angstrom": 10.476, "positions_angstrom": {"O": [[3.721, 2.595, 3.298], [7.741, 3.118, 4.141], [4.586, 5.034, 3.208], [1.509, 2.307, 8.964], [7.685, 5.492, 6.509], [10.339, 1.209, 0.078], [8.313, 7.589, 8.905], [5.09, 2.692, 9.018], [9.095, 4.959, 8.553], [4.235, 3.661, 0.932], [3.464, 0.415, 4.606], [0.917, 9.194, 8.796], [2.688, 9.427, 0.833], [10.202, 8.213, 1.142], [2.293, 1.648, 1.017], [2.983, 7.436, 8.997], [9.081, 3.19, 6.606], [0.406, 6.685, 9.225], [2.326, 7.699, 3.542], [7.633, 7.877, 5.296], [4.438, 5.399, 9.571], [8.94, 5.951, 0.423], [7.654, 9.466, 0.258], [2.984, 6.856, 1.012], [3.819, 9.082, 6.439], [6.089, 10.412, 8.598], [8.307, 2.165, 1.677], [6.16, 7.544, 7.513], [8.534, 7.01, 2.918], [1.662, 0.29, 6.381], [4.098, 1.088, 7.2], [5.29, 7.822, 10.188], [1.68, 7.328, 6.935], [2.127, 4.34, 2.579], [4.017, 0.52, 9.856], [9.854, 4.007, 2.899], [9.358, 0.567, 6.488], [8.526, 1.739, 8.625], [0.448, 6.095, 2.089], [9.884, 1.482, 3.546], [5.859, 1.332, 4.061], [6.923, 1.808, 6.374], [10.201, 8.062, 4.774], [5.438, 3.695, 5.33], [8.595, 9.599, 3.532], [10.308, 5.365, 6.111], [6.702, 4.162, 10.377], [3.277, 5.412, 5.549], [0.879, 9.815, 2.667], [5.564, 6.342, 5.347], [0.52, 3.692, 0.585], [4.394, 0.434, 2.058]], "Si": [[8.712, 8.132, 4.141], [0.644, 4.455, 2.034], [4.683, 5.04, 4.834], [3.944, 6.851, 10.21], [1.142, 2.219, 0.03], [1.412, 7.73, 8.468], [9.09, 4.759, 6.88], [5.152, 3.969, 10.074], [3.694, 3.922, 2.413], [9.299, 6.399, 9.338], [6.491, 2.506, 4.972], [3.348, 0.408, 0.821], [6.869, 6.835, 6.227], [3.274, 0.078, 6.199], [4.879, 1.103, 8.624], [8.404, 1.773, 7.017], [4.363, 1.148, 3.51], [8.911, 2.667, 3.107], [9.511, 6.848, 1.652]], "Ta": [[6.735, 8.745, 9.339], [1.69, 8.241, 1.923]], "Y": [[0.193, 10.337, 4.711], [9.267, 10.418, 1.598], [8.549, 3.195, 10.239], [0.358, 0.635, 8.199], [3.95, 7.122, 6.954], [1.26, 6.414, 5.025]]}}, "structure_relaxed_by_dft": {"cubic_cell_side_angstrom": 10.476, "positions_angstrom": {"O": [[3.734, 2.648, 3.349], [7.782, 3.142, 4.159], [4.61, 5.068, 3.182], [1.534, 2.312, 9.003], [7.597, 5.418, 6.577], [10.331, 1.185, 0.076], [8.308, 7.602, 8.889], [5.082, 2.668, 9.034], [9.086, 4.95, 8.572], [4.247, 3.642, 0.94], [3.476, 0.438, 4.595], [0.966, 9.202, 8.819], [2.756, 9.4, 0.911], [10.173, 8.204, 1.169], [2.26, 1.62, 1.075], [2.985, 7.401, 8.951], [9.146, 3.195, 6.615], [0.39, 6.696, 9.156], [2.299, 7.705, 3.543], [7.716, 7.802, 5.345], [4.451, 5.378, 9.57], [8.937, 5.955, 0.401], [7.602, 9.44, 0.24], [2.962, 6.825, 0.984], [3.875, 9.116, 6.403], [6.027, 10.403, 8.609], [8.333, 2.218, 1.686], [6.155, 7.562, 7.504], [8.501, 6.955, 2.907], [1.669, 0.243, 6.373], [4.059, 1.109, 7.209], [5.263, 7.81, 10.166], [1.687, 7.392, 6.885], [2.155, 4.376, 2.582], [3.925, 0.524, 9.852], [9.941, 3.968, 2.989], [9.384, 0.589, 6.47], [8.525, 1.721, 8.614], [0.427, 6.077, 2.093], [9.854, 1.429, 3.542], [5.884, 1.377, 4.062], [6.95, 1.859, 6.369], [10.234, 8.026, 4.677], [5.456, 3.737, 5.306], [8.571, 9.554, 3.534], [10.203, 5.476, 6.128], [6.695, 4.14, 10.376], [3.286, 5.432, 5.505], [0.866, 9.823, 2.634], [5.566, 6.37, 5.339], [0.515, 3.662, 0.616], [4.436, 0.507, 2.054]], "Si": [[8.716, 8.079, 4.117], [0.668, 4.446, 2.04], [4.699, 5.077, 4.803], [3.915, 6.824, 10.189], [1.136, 2.189, 0.053], [1.418, 7.742, 8.44], [9.05, 4.765, 6.899], [5.152, 3.949, 10.076], [3.718, 3.945, 2.419], [9.288, 6.411, 9.319], [6.511, 2.552, 4.971], [3.346, 0.414, 0.86], [6.866, 6.811, 6.251], [3.28, 0.091, 6.185], [4.819, 1.096, 8.637], [8.432, 1.783, 7.005], [4.384, 1.192, 3.515], [8.937, 2.662, 3.125], [9.489, 6.829, 1.65]], "Ta": [[6.692, 8.734, 9.329], [1.676, 8.238, 1.941]], "Y": [[0.18, 10.289, 4.713], [9.278, 10.421, 1.638], [8.554, 3.187, 10.218], [0.386, 0.644, 8.202], [3.962, 7.161, 6.9], [1.237, 6.386, 5.03]]}}, "run_times": ["a learned potential's quench at 7 K/ps in LAMMPS, 4 melts to a run, 4 runs (399 to 402 atoms): 4,025 to 4,671 s each on 4 vCPUs (AMD EPYC).", "a learned potential's quench of 6 small cells in LAMMPS (79 atoms): 191 s on 4 vCPUs (AMD EPYC).", "r²SCAN relaxation, 6 runs (78 to 79 atoms): 54 to 134 s each on 16 vCPUs (Intel Xeon).", "r²SCAN single point, 6 runs (78 to 79 atoms): 5 to 15 s each on 16 vCPUs (AMD EPYC, Intel Xeon).", "HSE06 single point, 6 runs (78 to 79 atoms): 12 to 33 s each on 16 vCPUs (AMD EPYC, Intel Xeon)."]}